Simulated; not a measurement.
{"series": "The slip by 1/2[1 -1 0] on (1 1 1), in the shuffle set in diamond-cubic C, by normal strain", "what_changes": "the normal strain", "about": "These values are gathered from the members' own records, and the series may have further members that aren't given here. A pair of members is compared in the methods that have both. The methods disagree on it if two put it in opposite orders, each by more than any stated margin, and it's otherwise too close to tell if one is within that margin. Signs are counted likewise. A percentage is null where the mean size is within the margin. Agreement between methods doesn't show that they're right.", "quantities": [{"quantity": "the highest energy on the straight path, in mJ/m²", "methods_and_checks": [{"for": ["−3% of normal strain"], "about": "r²SCAN relaxed a member in the DFT code, with plane waves and PAW, and any other functional is a single point on that structure, scaled to its own volume but for HSE06 and TASK. The strain lies along the normal, with the plane's lattice held. Every functional's energy is at r²SCAN's constant normal stress, and counts the work done against that, which is most of the strain's effect, so their agreement on it says little. The energy of slip hasn't been checked against measurements. The effect of strain or of carriers hasn't been checked against measurements."}, {"for": ["none"], "about": "r²SCAN relaxed a member in the DFT code, with plane waves and PAW, and any other functional is a single point on that structure, scaled to its own volume but for HSE06 and TASK. The energy of slip hasn't been checked against measurements."}], "members": [{"member": "−3% of normal strain", "r2SCAN": 11221.0, "HSE06": 11964.0, "PBEsol": 10802.0, "LDA": 11080.0}, {"member": "none", "r2SCAN": 9131.0, "HSE06": 10067.0, "PBEsol": 9700.0, "LDA": 10034.0}], "agreement": {"margin": 5.0, "all methods": {"on_each_member's_sign": {"agree": 2, "disagree": 0}, "on_each_pair's_order": {"agree": 1, "disagree": 0}}, "HSE06 against r2SCAN": {"on_each_member's_sign": {"agree": 2, "disagree": 0}, "on_each_pair's_order": {"agree": 1, "disagree": 0}, "mean_difference": 840.0, "mean_absolute_difference_as_percent_of_the_mean_size": 8.2, "mean_absolute_difference_in_changes_between_members_as_percent_of_their_mean_size": 9.2}, "PBEsol against r2SCAN": {"on_each_member's_sign": {"agree": 2, "disagree": 0}, "on_each_pair's_order": {"agree": 1, "disagree": 0}, "mean_difference": 75.0, "mean_absolute_difference_as_percent_of_the_mean_size": 4.9, "mean_absolute_difference_in_changes_between_members_as_percent_of_their_mean_size": 47.3}, "LDA against r2SCAN": {"on_each_member's_sign": {"agree": 2, "disagree": 0}, "on_each_pair's_order": {"agree": 1, "disagree": 0}, "mean_difference": 381.0, "mean_absolute_difference_as_percent_of_the_mean_size": 5.1, "mean_absolute_difference_in_changes_between_members_as_percent_of_their_mean_size": 50.0}}}, {"quantity": "the highest energy on the path that relaxes sideways, in mJ/m²", "methods_and_checks": [{"for": ["−3% of normal strain"], "about": "r²SCAN relaxed a member in the DFT code, with plane waves and PAW, and any other functional is a single point on that structure, scaled to its own volume but for HSE06 and TASK. The strain lies along the normal, with the plane's lattice held. Every functional's energy is at r²SCAN's constant normal stress, and counts the work done against that, which is most of the strain's effect, so their agreement on it says little. The energy of slip hasn't been checked against measurements. The effect of strain or of carriers hasn't been checked against measurements."}, {"for": ["none"], "about": "r²SCAN relaxed a member in the DFT code, with plane waves and PAW, and any other functional is a single point on that structure, scaled to its own volume but for HSE06 and TASK. The energy of slip hasn't been checked against measurements."}], "members": [{"member": "−3% of normal strain", "r2SCAN": 10556.0, "HSE06": 11348.0, "PBEsol": 9922.0, "LDA": 10174.0}, {"member": "none", "r2SCAN": 8866.0, "HSE06": 9768.0, "PBEsol": 8932.0, "LDA": 9216.0}], "agreement": {"margin": 5.0, "all methods": {"on_each_member's_sign": {"agree": 2, "disagree": 0}, "on_each_pair's_order": {"agree": 1, "disagree": 0}}, "HSE06 against r2SCAN": {"on_each_member's_sign": {"agree": 2, "disagree": 0}, "on_each_pair's_order": {"agree": 1, "disagree": 0}, "mean_difference": 847.0, "mean_absolute_difference_as_percent_of_the_mean_size": 8.7, "mean_absolute_difference_in_changes_between_members_as_percent_of_their_mean_size": 6.5}, "PBEsol against r2SCAN": {"on_each_member's_sign": {"agree": 2, "disagree": 0}, "on_each_pair's_order": {"agree": 1, "disagree": 0}, "mean_difference": -284.0, "mean_absolute_difference_as_percent_of_the_mean_size": 3.6, "mean_absolute_difference_in_changes_between_members_as_percent_of_their_mean_size": 41.4}, "LDA against r2SCAN": {"on_each_member's_sign": {"agree": 2, "disagree": 0}, "on_each_pair's_order": {"agree": 1, "disagree": 0}, "mean_difference": -16.0, "mean_absolute_difference_as_percent_of_the_mean_size": 3.8, "mean_absolute_difference_in_changes_between_members_as_percent_of_their_mean_size": 43.3}}}]}